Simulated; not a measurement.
{"formula": "PdIn3", "space_group": "Pnma", "property": "Bader charges", "method": {"name": "r²SCAN, with Bader's analysis of the density", "program": "our DFT code", "known_error": "In our tests on over 100 crystals, our DFT code's and VASP's mean charges of an element differed by 0.01 e in the median, and by about 0.3 e at most, in perchlorates, where our DFT code's match a calculation with all the electrons."}, "notes": ["A Bader charge is not an oxidation state: in a salt it's usually smaller, and in an alloy it also counts how the atoms share the space.", "Our own script averages the atoms' charges, and gives any maximum of the density on a bond between two like atoms of a non-metal or metalloid to those atoms.", "Electrons between the atoms, as in an electride, count as an atom's unless the density has a maximum there."], "structure": {"cell": {"a": 7.337, "b": 8.482, "c": 5.552}, "sites": [["Pd", "4c", 0.1283, 0.25, 0.0609], ["In", "4c", 0.5048, 0.25, 0.9171], ["In", "8d", 0.1746, 0.5483, 0.8575]], "relaxed_in": "r²SCAN", "starting_structure": "a guess, made by putting other elements into a known structure and scaling its cell"}, "values": {"mean_charges_e": {"Pd": -0.84, "In": 0.28}, "mean_basin_volumes_Å3": {"Pd": 20.7, "In": 21.9}}, "ground_state": {"method": "r²SCAN", "program": "our DFT code", "energy_above_hull_meV_per_atom": 47, "magnetic_order": "none"}, "run_times": {"this_property": ["Our DFT code, r²SCAN single point with Bader charges (16 atoms, 280 k-points): 31 s on 16 vCPUs (Intel Xeon)."]}}